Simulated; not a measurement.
{"series": "Wet etching by OH⁻, with 3 further water molecules: MF–H with two M′H₃ groups", "what_changes": "the elements M and M′", "about": "These values are gathered from the members' own records, and the series may have further members that aren't given here. A pair of members is compared in the methods that have both. The methods disagree on it if two put it in opposite orders, each by more than any stated margin, and it's otherwise too close to tell if one is within that margin. Signs are counted likewise. A percentage is null where the mean size is within the margin. Agreement between methods doesn't show that they're right.", "quantities": [{"quantity": "the free-energy barrier at 25 °C, in kJ/mol, as the largest rise from the separate reactants, their complex or an intermediate", "methods_and_checks": ["Each cluster is a free molecule, whose name gives the bond that breaks after a dash, or as atoms 1 and 2 of its SMILES, and one step's rate isn't a film's etch rate. The functionals' values are def2-TZVPD single points by PySCF 2.15.1, in SMD water unless another continuum is named, on B3LYP-D4's structures, which a learned potential proposed, and with B3LYP-D4's vibrations. Any CCSD(T) is Psi4 1.11's DLPNO, with MP2's correction to the basis limit and ωB97M-V's solvation. The separate reactants are the cluster alone, and the etchant with its waters, each at 1 mol/L but for water, which is pure. Every method's barrier is along the path whose top is the lowest found by ωB97M-V, though it may start from a minimum beside that path, and every method's highest free energy is on that same path, which needn't be the lowest by the other methods. These calculations missed their check against measurements. ωB97M-V's barriers are 13 kJ/mol (17%) off on average for molecules in water, and order 49 of 53 clearly different pairs rightly, but its differences are about as far off as the measured ones are large. Against films' etch rates it's 27 kJ/mol (30%) off for Si, Ge and their compounds, and 44 (54%) too low for metals' oxides. It orders only 24 of 35 clear pairs of films rightly, and wrongly makes nitride faster than silica in dilute HF, and Ge slower than Si in H₂O₂.", "Water's own path also runs in such a bath, so a barrier above water's doesn't mean that this etchant slows the step."], "members": [{"member": "Si(SiH₃)₂F–H", "note": "Associative.", "ωB97M-V": 52.7, "PBE0-D3(BJ)": 37.6, "r²SCAN-D4": 33.2, "LC-ωPBE-D3(BJ)": 51.5, "CCSD(T)": 53.7, "ωB97M-V in C-PCM": 48.9}, {"member": "Si(GeH₃)₂F–H", "note": "Associative.", "ωB97M-V": 62.9, "PBE0-D3(BJ)": 50.4, "r²SCAN-D4": 42.2, "LC-ωPBE-D3(BJ)": 56.5, "ωB97M-V in C-PCM": 57.9}, {"member": "Ge(SiH₃)₂F–H", "note": "Associative.", "ωB97M-V": 103.7, "PBE0-D3(BJ)": 88.4, "r²SCAN-D4": 80.9, "LC-ωPBE-D3(BJ)": 104.2, "ωB97M-V in C-PCM": 100.0}, {"member": "Ge(GeH₃)₂F–H", "note": "Associative. Its record lists a doubt.", "ωB97M-V": 98.2, "PBE0-D3(BJ)": 93.5, "LC-ωPBE-D3(BJ)": 103.8, "ωB97M-V in C-PCM": 105.3}]}, {"quantity": "the path's highest free energy above the separate reactants at 25 °C, in kJ/mol", "methods_and_checks": ["Each cluster is a free molecule, whose name gives the bond that breaks after a dash, or as atoms 1 and 2 of its SMILES, and one step's rate isn't a film's etch rate. The functionals' values are def2-TZVPD single points by PySCF 2.15.1, in SMD water unless another continuum is named, on B3LYP-D4's structures, which a learned potential proposed, and with B3LYP-D4's vibrations. Any CCSD(T) is Psi4 1.11's DLPNO, with MP2's correction to the basis limit and ωB97M-V's solvation. The separate reactants are the cluster alone, and the etchant with its waters, each at 1 mol/L but for water, which is pure. Every method's barrier is along the path whose top is the lowest found by ωB97M-V, though it may start from a minimum beside that path, and every method's highest free energy is on that same path, which needn't be the lowest by the other methods. These calculations missed their check against measurements. ωB97M-V's barriers are 13 kJ/mol (17%) off on average for molecules in water, and order 49 of 53 clearly different pairs rightly, but its differences are about as far off as the measured ones are large. Against films' etch rates it's 27 kJ/mol (30%) off for Si, Ge and their compounds, and 44 (54%) too low for metals' oxides. It orders only 24 of 35 clear pairs of films rightly, and wrongly makes nitride faster than silica in dilute HF, and Ge slower than Si in H₂O₂.", "Water's own path also runs in such a bath, so a barrier above water's doesn't mean that this etchant slows the step."], "members": [{"member": "Si(SiH₃)₂F–H", "ωB97M-V": 33.4, "PBE0-D3(BJ)": 37.6, "r²SCAN-D4": 33.2, "LC-ωPBE-D3(BJ)": 37.5, "CCSD(T)": 41.3, "ωB97M-V in C-PCM": 35.0}, {"member": "Si(GeH₃)₂F–H", "ωB97M-V": 36.5, "PBE0-D3(BJ)": 35.0, "r²SCAN-D4": 28.8, "LC-ωPBE-D3(BJ)": 40.8, "ωB97M-V in C-PCM": 32.1}, {"member": "Ge(SiH₃)₂F–H", "ωB97M-V": 93.0, "PBE0-D3(BJ)": 86.4, "r²SCAN-D4": 72.8, "LC-ωPBE-D3(BJ)": 98.6, "ωB97M-V in C-PCM": 85.1}, {"member": "Ge(GeH₃)₂F–H", "ωB97M-V": 93.5, "PBE0-D3(BJ)": 93.5, "LC-ωPBE-D3(BJ)": 103.3, "ωB97M-V in C-PCM": 90.3}]}]}